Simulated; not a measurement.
{"material": "Ia-3 In₂O₃(110) on F-43m BeS(110)", "family": "junctions of semiconductors and insulators", "design": {"substrate": "BeS", "film": "In2O3", "fit": 1}, "method": "One abrupt interface between two stoichiometric slabs in vacuum, at 0 K, with the film strained to the substrate. Indices are on the axes of each space group's standard setting. Each crystal was relaxed beforehand in r²SCAN+rVV10 in VASP. The learned potential PET-MAD ranked its faces and endings, and with D3 chose the arrangement, and but for magnetic metals and some other magnets set the film's thinning and inner displacements and each slab's far face, which DFT holds as they are. r²SCAN+rVV10 in our DFT code (PAW, 480 eV, dipole correction) relaxed up to 6 Å on each side of the interface, and the same atoms of each slab alone, for up to three pairs of endings. The values are those of the pair with the highest work of separation less the cost of its two cuts, which is the potential's less what the bare slabs gain in DFT. Band edges are those of the unstrained bulk crystals in HSE06, plus any spin–orbit shift from r²SCAN in VASP, lined up by the atoms' potentials in each slab's middle, and followed to the interface along any field there.", "check_against_measurements": {"summary": "The valence offsets were compared with published measurements on 103 pairs, whatever face was measured, and the conduction offsets on 40, many of them derived from measured gaps. They were 0.91 and 0.93 eV off (root mean square). Half of the valence offsets were within 0.38 eV, but 19 missed by over 1 eV, and the worst by 3.9 eV. Sorted afterwards, those with a face that is said to be made neutral by a partly filled plane, or with a warning of a field, did no better than predicting no change, and those with a gap of over 6 eV were about 1.2 eV off. The work and the dipole are unchecked. About a fifth of the library was added after this comparison: most of its magnets, ordered alloys and semimetals, every crystal of over 24 atoms, and those with Pr, Nd or a noble gas.", "properties": {"valence offset": {"bar": "missed, with a mean error in a change of 0.92 eV, against a bar of 0.35 and 1.76 for predicting no change", "least_change_taken_as_resolved": "0.95 eV"}, "conduction offset": {"bar": "missed, with a mean error in a change of 0.70 eV, against a bar of 0.35 and 1.42 for predicting no change", "least_change_taken_as_resolved": "0.95 eV"}}}, "known_limit": "Our DFT code often warns that a k-mesh, which is shifted off Γ, lacks the crystal's symmetry. For 107 bulk crystals with that warning, the HSE06 gaps were within 0.1 eV of VASP's. Its effect on the slabs is untested.", "warnings": ["Only those faces of In₂O₃ that have small cells were tried, so it may have one of lower energy.", "Nothing tests how far the two crystals would react in time, or whether this interface could be grown. Other faces, endings or oxygen contents can give very different values."], "caution": "Some of these results are doubtful; see the notes after them.", "substrate": {"formula": "BeS", "space_group": "F-43m", "lattice_lengths_A": [4.865, 4.865, 4.865], "face": "(110)", "cells_in_the_ending": 1, "outer_planes_before_relaxing": "BeS, BeS at 1.7 Å", "on_the_relaxed_bare_face": "each element's outermost atom lies at a depth of 0.0 Å for S and 0.5 Å for Be", "hse06_gap_eV": 4.08, "r2scan_rvv10_gap_without_spin_orbit_coupling_eV": 3.53, "spin_orbit_coupling_included": false, "bare_ionisation_energy_eV": 7.17, "bare_electron_affinity_eV": 3.1}, "film": {"formula": "In2O3", "space_group": "Ia-3", "lattice_lengths_A": [10.15, 10.15, 10.15], "face": "(110)", "cells_in_the_ending": 1, "outer_planes_before_relaxing": "In₃O₃, InO₃ at 0.4 Å, InO₃ at 1.8 Å, In₃O₂ at 2.1 Å", "on_the_relaxed_bare_face": "each element's outermost atom lies at a depth of 0.0 Å for O and 0.3 Å for In", "note": "The lattice lengths are the unstrained crystal's, and the bare levels the strained film's.", "hse06_gap_eV": 2.6, "r2scan_rvv10_gap_without_spin_orbit_coupling_eV": 1.61, "spin_orbit_coupling_included": true, "bare_ionisation_energy_eV": 7.18, "bare_electron_affinity_eV": 4.58}, "fit": "1 cell of In₂O₃(110) on 4 of BeS(110), with [1-11] along [1-1-1], in 66.9 Å² and 208 atoms; the film is strained by −4.2% and −4.2% in the plane and +4.6% along its normal", "values": {"valence_offset_eV": -2.17, "conduction_offset_eV": -3.65, "work_of_separation_J_per_m2": 2.15, "shortest_distance_across_A": 1.57, "interface_dipole_eV": -2.17, "alignment": "staggered (type II), with the lower conduction edge in In₂O₃ and the higher valence edge in BeS"}, "standard_errors": {"valence_offset_eV": 0.2, "conduction_offset_eV": 0.2, "interface_dipole_eV": 0.2}, "definitions": {"valence_offset_eV": "The film's valence edge less the substrate's.", "conduction_offset_eV": "The film's conduction edge less the substrate's.", "work_of_separation_J_per_m2": "The energy to part the interface into two relaxed slabs, with the film still strained.", "shortest_distance_across_A": "The shortest distance between an atom of the substrate and one of the film.", "interface_dipole_eV": "How far joining raises the film's levels against the substrate's, from where a common vacuum level puts them.", "standard_errors": "Rough allowances for tied endings, a field in a slab, charge in r²SCAN's bands or a semimetal's gap on the k-mesh. They aren't statistical, and leave out the method's own error."}, "search": ["the learned potential PET-MAD, with D3's dispersion, relaxed 32 placings of 2 pairs of endings, and has a work of separation of 2.27 J/m² for this one", "BeS ends, before relaxing and in one cell of its face, in BeS, BeS at 1.7 Å", "In₂O₃ ends, before relaxing and in one cell of its face, in In₃O₃, InO₃ at 0.4 Å, InO₃ at 1.8 Å, In₃O₂ at 2.1 Å"], "other_endings": ["in the same DFT with In₂O₃ ending in InO₃, In₃O₂ at 0.4 Å, O at 0.6 Å, In₃O₃ at 2.0 Å, which ranks 0.26 J/m² behind: valence offset −1.20 eV, conduction offset −2.67 eV, dipole −1.16 eV and work of separation 1.88 J/m², with a bare ionisation energy of 7.21 eV for In₂O₃ and O–Be nearest across (its joined cell's furthest atom, of Be, moved 0.54 Å)"], "bonding": "shortest distance across 1.57 Å (O–Be, the film's atom first); contacts within 1.17 times their covalent radii and 0.7 Å of both atoms' shortest: O–Be 7.5 per nm² at 1.57–1.64 Å, In–S 6.0 per nm² at 2.44–2.56 Å", "structure": {"cell_A": [[6.88, 4.865, 0.0], [-6.88, 4.865, 0.0], [0.0, 0.0, 53.76]], "symbols": "Be S Be S Be S Be S Be S Be S Be S Be S Be S Be S Be S Be S Be S Be S Be S Be S Be S Be S Be S Be S Be S Be S Be S Be S Be S Be S Be S Be S Be S Be S Be S Be S Be S Be S Be S Be S Be S Be S Be S Be S Be S Be S Be S Be S O O In O In In O In O O In O O O In In O O O In O O In O In In O In O O In O O O In In O O O In O O In O In In O In O O In O O O In In O O O In O O In O In In O In O O In O O O In In O O O In O O In O In In O In O O In O O O In In O O O In O O In O In In O In O O In O O O In In O O O In", "substrate_atoms": 88, "positions_from_the_learned_potential_A": [[-3.44, 4.53, 7.34], [-1.72, 8.45, 6.85], [-1.72, 7.3, 8.6], [-3.44, 6.08, 8.66], [-3.44, 4.86, 10.39], [-1.72, 8.51, 10.36], [-1.72, 7.3, 12.08], [-3.44, 6.08, 12.08], [-3.44, 4.86, 13.8], [5.16, 3.65, 13.8], [-1.72, 7.3, 15.52], [-3.44, 6.08, 15.52], [-3.44, 4.86, 17.24], [5.16, 3.65, 17.24], [-1.72, 7.3, 18.96], [-3.44, 6.08, 18.96], [-3.44, 4.85, 20.7], [5.15, 3.65, 20.63], [-1.72, 7.31, 22.33], [-3.43, 6.06, 22.44], [-3.46, 4.8, 24.27], [5.19, 3.7, 23.95], [-0.0, 9.39, 7.34], [1.72, 3.59, 6.85], [1.72, 2.43, 8.6], [0.0, 1.22, 8.66], [0.0, 9.73, 10.39], [1.72, 3.64, 10.36], [1.72, 2.43, 12.08], [-0.0, 1.22, 12.08], [0.0, 9.73, 13.8], [1.72, 3.65, 13.8], [1.72, 2.43, 15.52], [0.0, 1.22, 15.52], [-0.0, 9.73, 17.24], [1.72, 3.65, 17.24], [1.72, 2.43, 18.96], [0.0, 1.22, 18.96], [6.87, 4.86, 20.7], [1.73, 3.65, 20.64], [1.73, 2.39, 22.31], [0.01, 1.2, 22.42], [-6.86, 4.87, 24.28], [1.7, 3.66, 23.95], [-0.0, 4.53, 7.34], [1.72, 8.45, 6.85], [1.72, 7.3, 8.6], [0.0, 6.08, 8.66], [0.0, 4.86, 10.39], [1.72, 8.51, 10.36], [1.72, 7.3, 12.08], [-0.0, 6.08, 12.08], [0.0, 4.86, 13.8], [1.72, 8.51, 13.8], [1.72, 7.3, 15.52], [-0.0, 6.08, 15.52], [-0.0, 4.86, 17.24], [-5.16, 3.65, 17.24], [1.72, 7.3, 18.96], [0.0, 6.08, 18.96], [0.0, 4.86, 20.7], [1.71, 8.52, 20.66], [1.75, 7.25, 22.35], [-0.02, 6.07, 22.44], [-0.0, 4.81, 24.24], [1.72, 8.5, 24.06], [3.44, 4.53, 7.34], [-1.72, 3.59, 6.85], [-1.72, 2.43, 8.6], [3.44, 6.08, 8.66], [3.44, 4.86, 10.39], [-1.72, 3.64, 10.36], [-1.72, 2.43, 12.08], [3.44, 6.08, 12.08], [3.44, 4.86, 13.8], [-1.72, 3.65, 13.8], [-1.72, 2.43, 15.52], [3.44, 6.08, 15.52], [3.44, 4.86, 17.24], [-1.72, 3.65, 17.24], [-1.72, 2.43, 18.96], [3.44, 6.08, 18.96], [3.44, 4.9, 20.71], [-1.71, 3.66, 20.66], [-1.76, 2.37, 22.33], [3.43, 6.09, 22.37], [3.44, 4.42, 24.95], [-1.73, 3.59, 24.05], [-1.88, 8.27, 46.91], [1.74, 3.26, 46.85], [0.2, 4.62, 46.66], [-5.34, 3.98, 46.83], [-3.49, 4.61, 46.51], [3.41, 4.7, 46.51], [-1.66, 5.42, 46.77], [6.58, 4.7, 46.31], [5.02, 6.13, 46.38], [1.75, 5.99, 46.37], [-1.96, 7.08, 45.12], [-3.28, 3.26, 44.87], [-0.17, 3.79, 44.78], [-3.74, 5.94, 44.88], [1.68, 2.6, 44.74], [1.67, 7.34, 44.78], [0.29, 1.05, 44.56], [3.47, 3.79, 44.55], [-0.24, 8.14, 44.61], [-1.56, 2.16, 44.45], [1.61, 5.92, 43.2], [-1.63, 6.12, 43.14], [-3.27, 4.72, 43.11], [4.97, 5.56, 42.91], [-0.06, 4.64, 42.82], [-0.03, 9.5, 42.85], [-5.04, 3.7, 42.81], [3.18, 4.58, 42.58], [1.53, 3.18, 42.6], [-1.73, 3.36, 42.52], [1.47, 7.09, 41.26], [0.19, 1.13, 41.14], [-3.56, 5.49, 41.12], [-0.35, 8.24, 41.11], [-1.76, 6.7, 40.99], [-1.76, 1.93, 40.99], [3.7, 3.38, 40.86], [0.03, 5.49, 40.85], [3.17, 6.0, 40.83], [1.89, 2.22, 40.71], [-1.83, 3.36, 39.44], [1.81, 8.05, 39.36], [0.17, 9.45, 39.37], [1.53, 3.71, 39.17], [3.4, 4.64, 39.11], [-3.48, 4.65, 39.11], [5.27, 5.58, 39.05], [-0.25, 4.71, 38.85], [-1.89, 6.1, 38.86], [-5.14, 5.92, 38.78], [-1.97, 2.2, 37.5], [3.63, 3.29, 37.39], [-0.12, 8.66, 37.37], [3.09, 5.91, 37.36], [1.68, 7.46, 37.23], [1.68, 2.5, 37.23], [0.26, 5.91, 37.1], [-3.41, 3.8, 37.09], [-0.27, 3.29, 37.08], [-1.55, 7.06, 36.96], [-5.27, 5.93, 35.68], [-1.63, 1.24, 35.61], [3.61, 4.7, 35.62], [-1.91, 5.58, 35.41], [-0.04, 9.51, 35.35], [-0.04, 4.65, 35.35], [1.83, 3.71, 35.29], [-3.69, 4.59, 35.09], [1.54, 8.05, 35.1], [-1.7, 8.23, 35.02], [1.47, 2.23, 33.75], [0.19, 5.99, 33.63], [3.32, 5.49, 33.62], [-0.35, 3.38, 33.61], [-1.76, 1.83, 33.48], [-1.76, 6.79, 33.48], [-3.18, 3.38, 33.35], [0.03, 0.63, 33.34], [-3.71, 6.0, 33.32], [1.89, 7.09, 33.2], [-1.83, 8.23, 31.93], [1.81, 3.18, 31.85], [0.17, 4.58, 31.86], [1.53, 8.57, 31.66], [-3.48, 4.64, 31.6], [3.4, 4.65, 31.6], [-1.61, 5.58, 31.54], [6.63, 4.71, 31.34], [4.99, 6.1, 31.35], [1.74, 5.92, 31.27], [-1.96, 7.05, 30.01], [-3.25, 3.29, 29.85], [-0.12, 3.84, 29.83], [-3.8, 5.93, 29.87], [1.65, 2.59, 29.76], [1.69, 7.36, 29.73], [0.26, 1.03, 29.59], [3.47, 3.79, 29.61], [-0.25, 8.13, 29.6], [-1.53, 2.23, 29.47], [1.61, 5.97, 28.09], [-1.69, 6.08, 28.05], [-3.24, 4.71, 28.14], [5.01, 5.66, 27.86], [-0.07, 4.69, 27.78], [-0.04, 9.47, 27.9], [-4.97, 3.81, 27.71], [3.19, 4.63, 27.74], [1.36, 3.08, 27.63], [-1.7, 3.38, 27.47], [1.52, 7.11, 26.14], [0.05, 0.92, 25.62], [-3.47, 5.56, 25.65], [-0.29, 8.0, 26.59], [-1.75, 6.83, 25.87], [-1.78, 1.96, 25.94], [3.56, 3.37, 26.19], [0.01, 5.49, 25.65], [3.25, 5.85, 25.7], [1.81, 2.1, 25.83]], "relaxed_positions_A": [[-3.44, 4.53, 7.34], [-1.72, 8.45, 6.85], [-1.72, 7.3, 8.6], [-3.44, 6.08, 8.66], [-3.44, 4.86, 10.39], [-1.72, 8.51, 10.36], [-1.72, 7.3, 12.08], [-3.44, 6.08, 12.08], [-3.44, 4.86, 13.8], [5.16, 3.65, 13.8], [-1.72, 7.3, 15.52], [-3.44, 6.08, 15.52], [-3.44, 4.86, 17.24], [5.16, 3.65, 17.24], [-1.72, 7.3, 18.96], [-3.44, 6.08, 18.96], [-3.44, 4.85, 20.69], [5.15, 3.65, 20.64], [-1.72, 7.3, 22.32], [-3.43, 6.05, 22.47], [-3.46, 4.8, 24.3], [5.2, 3.7, 23.97], [-0.0, 9.39, 7.34], [1.72, 3.59, 6.85], [1.72, 2.43, 8.6], [0.0, 1.22, 8.66], [0.0, 9.73, 10.39], [1.72, 3.64, 10.36], [1.72, 2.43, 12.08], [0.0, 1.22, 12.08], [0.0, 9.73, 13.8], [1.72, 3.65, 13.8], [1.72, 2.43, 15.52], [0.0, 1.22, 15.52], [0.0, 9.73, 17.24], [1.72, 3.65, 17.24], [1.72, 2.43, 18.96], [0.0, 1.22, 18.96], [6.88, 4.86, 20.69], [1.73, 3.65, 20.66], [1.73, 2.39, 22.31], [0.01, 1.2, 22.44], [-6.86, 4.89, 24.29], [1.7, 3.67, 23.97], [-0.0, 4.53, 7.34], [1.72, 8.45, 6.85], [1.72, 7.3, 8.6], [0.0, 6.08, 8.66], [0.0, 4.86, 10.39], [1.72, 8.51, 10.36], [1.72, 7.3, 12.08], [0.0, 6.08, 12.08], [0.0, 4.86, 13.8], [1.72, 8.51, 13.8], [1.72, 7.3, 15.52], [0.0, 6.08, 15.52], [0.0, 4.86, 17.24], [-5.16, 3.65, 17.24], [1.72, 7.3, 18.96], [0.0, 6.08, 18.96], [0.0, 4.86, 20.69], [1.71, 8.52, 20.68], [1.75, 7.24, 22.35], [-0.01, 6.07, 22.45], [0.0, 4.83, 24.25], [1.72, 8.5, 24.08], [3.44, 4.53, 7.34], [-1.72, 3.59, 6.85], [-1.72, 2.43, 8.6], [3.44, 6.08, 8.66], [3.44, 4.86, 10.39], [-1.72, 3.64, 10.36], [-1.72, 2.43, 12.08], [3.44, 6.08, 12.08], [3.44, 4.86, 13.8], [-1.72, 3.65, 13.8], [-1.72, 2.43, 15.52], [3.44, 6.08, 15.52], [3.44, 4.86, 17.24], [-1.72, 3.65, 17.24], [-1.72, 2.43, 18.96], [3.44, 6.08, 18.96], [3.44, 4.9, 20.7], [-1.71, 3.66, 20.67], [-1.76, 2.37, 22.32], [3.43, 6.08, 22.39], [3.44, 4.43, 24.96], [-1.73, 3.59, 24.07], [-1.88, 8.3, 46.91], [1.73, 3.29, 46.85], [0.2, 4.65, 46.67], [-5.35, 4.01, 46.83], [-3.49, 4.64, 46.51], [3.41, 4.73, 46.51], [-1.66, 5.45, 46.77], [6.58, 4.73, 46.32], [5.02, 6.16, 46.38], [1.74, 6.02, 46.37], [-1.96, 7.1, 45.12], [-3.28, 3.29, 44.88], [-0.18, 3.82, 44.78], [-3.75, 5.97, 44.88], [1.67, 2.63, 44.75], [1.67, 7.37, 44.78], [0.29, 1.08, 44.56], [3.46, 3.82, 44.55], [-0.25, 8.16, 44.61], [-1.57, 2.19, 44.46], [1.6, 5.95, 43.2], [-1.63, 6.15, 43.15], [-3.28, 4.75, 43.11], [4.97, 5.59, 42.91], [-0.06, 4.67, 42.82], [-0.03, 9.53, 42.86], [-5.05, 3.73, 42.81], [3.18, 4.61, 42.58], [1.53, 3.21, 42.6], [-1.73, 3.39, 42.53], [1.47, 7.12, 41.26], [0.19, 1.16, 41.14], [-3.56, 5.52, 41.13], [-0.35, 8.27, 41.12], [-1.76, 6.73, 40.99], [-1.76, 1.96, 40.99], [3.7, 3.41, 40.86], [0.03, 5.52, 40.85], [3.17, 6.02, 40.83], [1.89, 2.25, 40.72], [-1.83, 3.39, 39.44], [1.81, 8.08, 39.36], [0.16, 9.48, 39.37], [1.52, 3.73, 39.17], [3.4, 4.67, 39.11], [-3.48, 4.67, 39.11], [5.27, 5.61, 39.05], [-0.25, 4.73, 38.85], [-1.9, 6.13, 38.86], [-5.14, 5.95, 38.78], [-1.98, 2.23, 37.51], [3.62, 3.32, 37.39], [-0.12, 8.69, 37.37], [3.09, 5.94, 37.36], [1.68, 7.48, 37.23], [1.67, 2.52, 37.23], [0.26, 5.94, 37.1], [-3.41, 3.82, 37.09], [-0.27, 3.32, 37.08], [-1.55, 7.09, 36.96], [-5.27, 5.95, 35.69], [-1.63, 1.27, 35.61], [3.61, 4.73, 35.62], [-1.92, 5.61, 35.42], [-0.04, 9.54, 35.36], [-0.04, 4.67, 35.36], [1.83, 3.74, 35.3], [-3.69, 4.62, 35.09], [1.54, 8.08, 35.1], [-1.7, 8.26, 35.03], [1.47, 2.26, 33.75], [0.19, 6.02, 33.64], [3.32, 5.52, 33.62], [-0.35, 3.41, 33.61], [-1.76, 1.86, 33.48], [-1.76, 6.82, 33.48], [-3.18, 3.41, 33.35], [0.03, 0.66, 33.34], [-3.71, 6.02, 33.32], [1.89, 7.12, 33.21], [-1.83, 8.26, 31.93], [1.81, 3.21, 31.85], [0.16, 4.61, 31.86], [1.52, 8.6, 31.66], [-3.48, 4.67, 31.6], [3.4, 4.67, 31.6], [-1.61, 5.61, 31.54], [6.63, 4.73, 31.34], [4.98, 6.13, 31.35], [1.74, 5.95, 31.27], [-1.96, 7.07, 29.99], [-3.25, 3.33, 29.88], [-0.13, 3.87, 29.85], [-3.8, 5.95, 29.88], [1.65, 2.61, 29.75], [1.69, 7.39, 29.71], [0.26, 1.06, 29.6], [3.47, 3.81, 29.62], [-0.26, 8.16, 29.63], [-1.53, 2.26, 29.46], [1.61, 5.98, 28.11], [-1.69, 6.1, 28.07], [-3.25, 4.74, 28.11], [5.0, 5.68, 27.89], [-0.07, 4.71, 27.77], [-0.05, 9.5, 27.89], [-4.97, 3.81, 27.75], [3.19, 4.65, 27.74], [1.35, 3.09, 27.65], [-1.71, 3.39, 27.49], [1.52, 7.12, 26.14], [0.05, 0.91, 25.67], [-3.47, 5.55, 25.71], [-0.29, 7.98, 26.64], [-1.74, 6.84, 25.86], [-1.78, 1.97, 25.95], [3.57, 3.37, 26.21], [0.01, 5.5, 25.67], [3.25, 5.85, 25.72], [1.81, 2.1, 25.84]], "largest_force_eV_per_A": 0.032}, "notes_on_the_results": {"warnings": ["In r²SCAN's narrower gaps the two crystals' bands overlap, so charge that passes between them may make the offsets too small."]}, "run_times": ["structure search with the learned potential PET-MAD and D3 (208 atoms): 639 s on 16 vCPUs (AMD EPYC).", "r²SCAN+rVV10 potentials and edges of a bulk crystal in our DFT code, 2 runs (2 to 40 atoms): 4 to 42 s each on 16 vCPUs (AMD EPYC, Intel Xeon).", "HSE06 band edges of a bulk crystal in our DFT code (2 atoms): 6 s on 16 vCPUs (AMD EPYC).", "HSE06 band edges of a bulk crystal in our DFT code (40 atoms): 15 s on 60 vCPUs (AMD EPYC).", "r²SCAN+rVV10 relaxation of a slab in our DFT code, 5 runs (88 to 208 atoms): 36 to 320 s each on 16 vCPUs (AMD EPYC, Intel Xeon).", "r²SCAN+rVV10 single point of a slab in our DFT code, 5 runs (88 to 208 atoms): 31 to 398 s each on 16 vCPUs (AMD EPYC)."]}